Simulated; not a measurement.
{"series": "Adsorption of the radicals CH3, NH2, OH and F on Si(111), with one H on each top Si atom", "what_changes": "the element", "about": "These values are gathered from the members' own records, and the series may have further members that aren't given here. A pair of members is compared in the methods that have both. The methods disagree on it if two put it in opposite orders, each by more than any stated margin, and it's otherwise too close to tell if one is within that margin. Signs are counted likewise. A percentage is null where the mean size is within the margin. Agreement between methods doesn't show that they're right.", "quantities": [{"quantity": "adsorption energy, in eV", "methods_and_checks": ["Plane-wave PAW DFT, with one adsorbate in a periodic slab's cell. A learned potential proposed the poses, r²SCAN+rVV10 relaxed the best, and the other functionals took its lowest structure, which they relaxed again on metals and left as it was elsewhere, so another form may be lower in them. Each value is for the lowest structure found in which the adsorbate stays whole, counted from the clean slab and the free adsorbate, and is negative for binding. A member that reacted in every start, or in effect in its lowest structure, is missing. Reactions weren't searched for and no barrier was calculated, so a member with no remark on a lower product may be only metastable too. Members can also differ in their cell, as each one's coverage shows, and unlike surfaces in their slab's thickness and in how fully they're ended."], "members": [{"member": "CH3", "note": "0.9 per nm²; C bonded to the surface's Si at 1.89 Å, with 1 Si–Si bond of the slab opened; the search also met a lower product of a reaction, at -1.28 eV in r²SCAN+rVV10; its class is unchecked against measurements", "r²SCAN+rVV10": -0.48, "rev-vdW-DF2": -0.63, "RPBE-D3": -0.52, "HSE06-D3": -0.62, "ωB97M-V": -0.57}, {"member": "NH2", "note": "0.9 per nm²; N bonded to the surface's Si at 1.72 Å, with 1 Si–Si bond of the slab opened; the search also met a lower product of a reaction, at -1.73 eV in r²SCAN+rVV10; that product may have a partly filled band, so its energy may depend more than usual on the coverage; its class is unchecked against measurements; its own record has a doubt", "r²SCAN+rVV10": -1.19, "rev-vdW-DF2": -1.34, "RPBE-D3": -1.14, "HSE06-D3": -1.22, "ωB97M-V": -1.18}, {"member": "OH", "note": "0.9 per nm²; O bonded to the surface's Si at 1.66 Å, with 1 Si–Si bond of the slab opened; its class is unchecked against measurements", "r²SCAN+rVV10": -2.11, "rev-vdW-DF2": -2.23, "RPBE-D3": -2.01, "HSE06-D3": -2.03, "ωB97M-V": -2.03}, {"member": "F", "note": "0.9 per nm²; F bonded to the surface's Si at 1.63 Å, with 1 Si–Si bond of the slab opened; its class is unchecked against measurements", "r²SCAN+rVV10": -3.34, "rev-vdW-DF2": -3.51, "RPBE-D3": -3.2, "HSE06-D3": -3.13, "ωB97M-V": -3.17}], "agreement": {"margin": 0.05, "all methods": {"on_each_member's_sign": {"agree": 4, "disagree": 0}, "on_each_pair's_order": {"agree": 6, "disagree": 0}}, "rev-vdW-DF2 against r²SCAN+rVV10": {"on_each_member's_sign": {"agree": 4, "disagree": 0}, "on_each_pair's_order": {"agree": 6, "disagree": 0}, "mean_difference": -0.148, "mean_absolute_difference_as_percent_of_the_mean_size": 8.3, "mean_absolute_difference_in_changes_between_members_as_percent_of_their_mean_size": 1.6}, "RPBE-D3 against r²SCAN+rVV10": {"on_each_member's_sign": {"agree": 4, "disagree": 0}, "on_each_pair's_order": {"agree": 6, "disagree": 0}, "mean_difference": 0.0625, "mean_absolute_difference_as_percent_of_the_mean_size": 4.6, "mean_absolute_difference_in_changes_between_members_as_percent_of_their_mean_size": 6.2}, "HSE06-D3 against r²SCAN+rVV10": {"on_each_member's_sign": {"agree": 4, "disagree": 0}, "on_each_pair's_order": {"agree": 6, "disagree": 0}, "mean_difference": 0.03, "mean_absolute_difference_as_percent_of_the_mean_size": 6.5, "mean_absolute_difference_in_changes_between_members_as_percent_of_their_mean_size": 12.2}, "ωB97M-V against r²SCAN+rVV10": {"on_each_member's_sign": {"agree": 4, "disagree": 0}, "on_each_pair's_order": {"agree": 6, "disagree": 0}, "mean_difference": 0.0425, "mean_absolute_difference_as_percent_of_the_mean_size": 4.9, "mean_absolute_difference_in_changes_between_members_as_percent_of_their_mean_size": 8.9}}}]}